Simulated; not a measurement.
{"title": "Ordered monolayers of R–COOH (R = dodecyl) on bare Cu(110)", "method": "Plane-wave PAW DFT in VASP 6.6.1, at 0 K with no vibrations. rev-vdW-DF2 relaxed the structures, and r²SCAN+rVV10, optB88-vdW and BEEF-vdW are single points on those. The three vdW-DFs use VASP's recommended PAW datasets at 500 eV, and r²SCAN+rVV10 harder ones at 600 eV. The single points have real-space projectors, a dipole correction and on a metal a finer mesh of k-points than the relaxations. Smearing is Gaussian, of 0.15 eV on a metal and otherwise 0.03, and energies are extrapolated to none. At each density, rigid molecules with extended chains were packed from random starts, the learned potential PET-MAD-S with D3 relaxed and varied the best of those, and DFT relaxed the lowest few. The free molecule is the lowest of up to four conformers, with its chain extended.", "known_errors": "This kind of calculation missed our marks against measured monolayers, each of which was compared at its measured density, or else at the one with the lowest energy per molecule. For 33 layers the change of work function was off by 0.5 to 0.6 eV (69 to 87%, by the functional), mostly too negative, which is about as poor as guessing one value. Only 8 of those were measured from a clean face, and there rev-vdW-DF2 was off by 0.4 eV (56%). The tilts of 22 were off by 23° (109%), mostly too large. The thicknesses of 13 were off by 18%, and the densities of 18 by 19%, both mostly too small. The energies are unchecked. A second, harder search of 55 random layers found a packing over 0.1 eV lower for 3 of them, by up to 0.3 eV (16%). It moved their changes of work function, which depend strongly on the packing, by about 0.14 eV (12%) on average, and by up to 1.6 eV. Finer k-points moved 16 layers' energies by at most 0.02 eV (0.3% on average). The layer is a perfect crystal with at most three molecules in its cell, on a flat face. So small a cell can space the heads unevenly, which overstates a layer's crowding. A real layer has disordered chains, domains and pinholes, and may rebuild the face, as thiolates do on Cu, Ag and Au by binding adatoms. The search started from the stated form of the head, with acidic protons free to move, so another form may be lower. No barrier to forming the layer, or to its falling apart, was calculated. The energies leave out the entropy that a gas loses on binding, and any solvent, so they don't by themselves say which density forms. ", "face": {"name": "bare Cu(110)", "made": "The slab was cut from the bulk crystal, with 6 atomic layers. The lowest 2 are held at the bulk's places. It keeps the lattice constants of r²SCAN+rVV10, and was relaxed again in each layer's own cell.", "known_error": "This slab is thin: in single points with six more planes, two layers bound about 0.05 eV (2 to 5%) more weakly, and their changes of work function were up to 0.1 eV more negative, which is a third of the smaller."}, "molecule": {"formula": "C₁₃H₂₆O₂", "smiles": "OC(=O)CCCCCCCCCCCC", "R": "dodecyl"}, "equation": "R–COOH → RCOO* + ½ H₂", "notation": "* marks what is on the face, and a negative energy is downhill from the clean face and the gas. A tilt is from the face's normal, and the thickness runs from the clean face's highest atom to each molecule's highest, both other than H, and is averaged over the cell's molecules. The change of work function is that of the vacuum level over the face, against that under the slab.", "layers": [{"molecules_per_nm²": 5.58, "area_per_molecule_Å²": 17.9, "molecules_in_the_cell": 1, "k_points": "10×10", "energy_of_the_equation_per_molecule_eV": {"rev-vdW-DF2": -2.02, "r²SCAN+rVV10": -2.34, "optB88-vdW": -2.55, "BEEF-vdW": -1.41}, "energy_per_area_in_rev-vdW-DF2_eV_per_nm²": -11.3, "change_of_work_function_eV": {"rev-vdW-DF2": -0.12, "r²SCAN+rVV10": -0.05, "optB88-vdW": -0.08, "BEEF-vdW": 0.1}, "work_function_of_the_clean_slab_eV": {"rev-vdW-DF2": 4.72, "r²SCAN+rVV10": 4.55, "optB88-vdW": 4.76, "BEEF-vdW": 4.65}, "tilt_of_each_tail_degrees": [22], "thickness_Å": 16.6, "gauche_bonds_within_the_cell's_tails": 0, "each_molecule's_bonds_to_the_face_Å": ["O–Cu 1.93, O–Cu 1.94"], "packings_relaxed_with_the_potential": 64, "DFT's_other_packings_above_it_eV_per_molecule": [0.0, 0.0]}, {"molecules_per_nm²": 4.46, "area_per_molecule_Å²": 22.4, "molecules_in_the_cell": 2, "k_points": "6×7", "energy_of_the_equation_per_molecule_eV": {"rev-vdW-DF2": -2.09, "r²SCAN+rVV10": -2.39, "optB88-vdW": -2.58, "BEEF-vdW": -1.7}, "energy_per_area_in_rev-vdW-DF2_eV_per_nm²": -9.3, "change_of_work_function_eV": {"rev-vdW-DF2": -0.48, "r²SCAN+rVV10": -0.44, "optB88-vdW": -0.47, "BEEF-vdW": -0.3}, "work_function_of_the_clean_slab_eV": {"rev-vdW-DF2": 4.73, "r²SCAN+rVV10": 4.56, "optB88-vdW": 4.77, "BEEF-vdW": 4.66}, "tilt_of_each_tail_degrees": [38, 38], "thickness_Å": 14.6, "gauche_bonds_within_the_cell's_tails": 0, "each_molecule's_bonds_to_the_face_Å": ["O–Cu 1.93, O–Cu 1.94", "O–Cu 1.93, O–Cu 1.96"], "packings_relaxed_with_the_potential": 80, "DFT's_other_packings_above_it_eV_per_molecule": [0.01, 0.04]}, {"molecules_per_nm²": 3.72, "area_per_molecule_Å²": 26.9, "molecules_in_the_cell": 1, "k_points": "7×9", "energy_of_the_equation_per_molecule_eV": {"rev-vdW-DF2": -2.07, "r²SCAN+rVV10": -2.35, "optB88-vdW": -2.54, "BEEF-vdW": -1.75}, "energy_per_area_in_rev-vdW-DF2_eV_per_nm²": -7.7, "change_of_work_function_eV": {"rev-vdW-DF2": -0.31, "r²SCAN+rVV10": -0.28, "optB88-vdW": -0.28, "BEEF-vdW": -0.14}, "work_function_of_the_clean_slab_eV": {"rev-vdW-DF2": 4.73, "r²SCAN+rVV10": 4.55, "optB88-vdW": 4.77, "BEEF-vdW": 4.66}, "tilt_of_each_tail_degrees": [48], "thickness_Å": 12.8, "gauche_bonds_within_the_cell's_tails": 0, "each_molecule's_bonds_to_the_face_Å": ["O–Cu 1.94, O–Cu 1.94"], "packings_relaxed_with_the_potential": 75, "DFT's_other_packings_above_it_eV_per_molecule": [0.08, 0.14]}], "between_the_densities": {"molecules_per_nm²_with_the_lowest_energy_per_molecule": {"rev-vdW-DF2": 4.46, "r²SCAN+rVV10": 4.46, "optB88-vdW": 4.46, "BEEF-vdW": 3.72}, "one_density_is_within_0.05_eV_of_the_lowest_in_every_method": true, "energy_of_each_added_molecule_eV": {"from 3.72 to 4.46 per nm²": {"rev-vdW-DF2": -2.2, "r²SCAN+rVV10": -2.6, "optB88-vdW": -2.8, "BEEF-vdW": -1.5}, "from 4.46 to 5.58 per nm²": {"rev-vdW-DF2": -1.8, "r²SCAN+rVV10": -2.2, "optB88-vdW": -2.5, "BEEF-vdW": -0.2}}, "note": "An added molecule's energy is a small difference between two layers, which magnifies their errors several times."}, "structure_of_one_layer": {"molecules_per_nm²": 4.46, "cell_Å": [[2.518, 7.121, 0.0], [-5.035, 3.56, 0.0], [0.0, 0.0, 42.0]], "atoms_Å": ["Cu -1.26 5.34 1.00 held", "Cu 0.00 7.12 2.26 held", "Cu -1.26 1.77 3.54", "Cu -0.00 3.56 4.81", "Cu 1.27 5.33 6.14", "Cu -0.00 7.10 7.41", "Cu -1.26 8.90 1.00 held", "Cu -2.52 3.56 2.26 held", "Cu -1.26 5.35 3.54", "Cu 0.00 7.12 4.87", "Cu -1.27 1.78 6.12", "Cu -2.48 3.60 7.34", "Cu -3.78 5.34 1.00 held", "Cu -2.52 7.12 2.26 held", "Cu -1.26 8.89 3.54", "Cu -2.52 3.55 4.84", "Cu -1.24 5.36 6.08", "Cu -2.56 7.06 7.40", "Cu 1.26 5.34 1.00 held", "Cu 0.00 0.00 2.26 held", "Cu -3.77 5.34 3.54", "Cu -2.51 7.14 4.85", "Cu -1.26 8.88 6.18", "Cu 0.02 0.03 7.34", "Cu -1.26 1.78 1.00 held", "Cu 0.00 3.56 2.26 held", "Cu 1.26 5.35 3.55", "Cu 0.00 -0.02 4.85", "Cu -3.79 5.34 6.07", "Cu -0.00 3.56 7.28", "O -2.73 6.40 9.21", "C -2.33 5.30 9.73", "O -2.07 4.21 9.12", "C -2.16 5.28 11.24", "C -1.19 4.22 11.74", "C -0.98 4.29 13.26", "C 0.06 3.29 13.77", "C 0.30 3.39 15.28", "C 1.34 2.40 15.79", "C 1.60 2.53 17.29", "C 2.64 1.53 17.83", "C 2.90 1.68 19.33", "C 3.92 0.69 19.88", "C 4.19 0.86 21.38", "C 5.19 -0.15 21.93", "H -1.85 6.29 11.55", "H -3.17 5.12 11.67", "H -1.56 3.22 11.45", "H -0.22 4.34 11.23", "H -1.95 4.12 13.77", "H -0.66 5.31 13.54", "H 1.01 3.45 13.23", "H -0.27 2.26 13.52", "H 0.63 4.42 15.53", "H -0.65 3.23 15.82", "H 2.29 2.54 15.24", "H 1.01 1.37 15.57", "H 0.65 2.39 17.84", "H 1.94 3.56 17.52", "H 2.30 0.50 17.61", "H 3.59 1.66 17.27", "H 1.94 1.57 19.87", "H 3.24 2.71 19.53", "H 3.56 -0.35 19.69", "H 4.87 0.79 19.32", "H 4.55 1.89 21.56", "H 3.23 0.78 21.93", "H 5.39 0.02 23.00", "H 6.16 -0.08 21.39", "H 4.82 -1.18 21.81", "O -0.06 0.18 9.26", "C -1.15 -0.05 9.89", "O -2.30 -0.21 9.35", "C -1.03 -0.13 11.39", "C 0.04 -1.14 11.83", "C 0.27 -1.10 13.34", "C 1.33 -2.08 13.82", "C 1.59 -1.98 15.32", "C 2.64 -2.97 15.83", "C 2.90 -2.83 17.33", "C 3.94 -3.83 17.87", "C 4.19 -3.67 19.37", "C 5.21 -4.66 19.93", "C 5.46 -4.49 21.43", "C 6.46 -5.50 21.99", "H -0.75 0.88 11.75", "H -2.02 -0.37 11.82", "H -0.26 -2.16 11.51", "H 0.98 -0.92 11.30", "H -0.68 -1.30 13.87", "H 0.56 -0.07 13.63", "H 2.28 -1.90 13.27", "H 1.02 -3.11 13.57", "H 1.91 -0.95 15.57", "H 0.64 -2.14 15.87", "H 3.59 -2.81 15.28", "H 2.32 -4.00 15.61", "H 1.95 -2.97 17.88", "H 3.24 -1.80 17.56", "H 3.59 -4.86 17.66", "H 4.89 -3.70 17.32", "H 3.23 -3.77 19.91", "H 4.54 -2.64 19.57", "H 4.85 -5.70 19.74", "H 6.16 -4.57 19.38", "H 5.83 -3.46 21.62", "H 4.50 -4.57 21.97", "H 6.64 -5.34 23.06", "H 7.43 -5.43 21.47", "H 6.09 -6.53 21.86"]}, "run_times": ["rev-vdW-DF2 relaxation of a molecule in VASP, with the learned potential PET-MAD-S choosing the steps, 2 runs (41 atoms): 335 to 336 s each on 32 vCPUs (AMD EPYC).", "single points of a molecule in VASP, in rev-vdW-DF2, optB88-vdW, BEEF-vdW (41 atoms): 373 s on 32 vCPUs (AMD EPYC).", "single points of a molecule in VASP, in r²SCAN+rVV10 (41 atoms): 443 s on 32 vCPUs (AMD EPYC).", "rev-vdW-DF2 relaxation of a molecule in VASP, with the learned potential PET-MAD-S choosing the steps (2 atoms): 160 s on 8 vCPUs (AMD EPYC).", "single points of a molecule in VASP, in rev-vdW-DF2, optB88-vdW, BEEF-vdW (2 atoms): 206 s on 8 vCPUs (AMD EPYC).", "single points of a molecule in VASP, in r²SCAN+rVV10 (2 atoms): 183 s on 8 vCPUs (AMD EPYC).", "search over packings with the learned potential PET-MAD-S and D3, 2 runs (52 to 58 atoms): 361 to 442 s each on 16 vCPUs (AMD EPYC).", "rev-vdW-DF2 relaxation in VASP, with the learned potential PET-MAD-S choosing the steps, 9 runs (52 to 110 atoms): 721 to 7,648 s each on 32 vCPUs (AMD EPYC, Intel Xeon).", "rev-vdW-DF2 relaxation in VASP, with the learned potential PET-MAD-S choosing the steps, 7 runs (12 to 30 atoms): 376 to 1,467 s each on 16 vCPUs (AMD EPYC, Intel Xeon).", "single points in VASP, in rev-vdW-DF2, optB88-vdW, BEEF-vdW, 4 runs (52 to 110 atoms): 979 to 4,425 s each on 32 vCPUs (AMD EPYC, Intel Xeon).", "single points in VASP, in r²SCAN+rVV10, 6 runs (12 to 110 atoms): 736 to 4,372 s each on 32 vCPUs (AMD EPYC, Intel Xeon).", "single points in VASP, in rev-vdW-DF2, with spin, 3 runs (52 to 110 atoms): 457 to 1,658 s each on 32 vCPUs (AMD EPYC, Intel Xeon).", "single points in VASP, in rev-vdW-DF2, optB88-vdW, BEEF-vdW, 4 runs (12 to 30 atoms): 1,104 to 3,790 s each on 16 vCPUs (AMD EPYC, Intel Xeon).", "search over packings with the learned potential PET-MAD-S and D3 (110 atoms): 579 s on 32 vCPUs (AMD EPYC)."]}